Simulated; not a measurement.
{"formula": "Mg2Hg2OF6", "space_group": "Fd-3m", "property": "orbital make-up of the electronic states", "method": {"name": "r²SCAN, with Löwdin's projections of the states", "program": "our DFT code", "known_error": "In our tests on 61 crystals, our DFT code and VASP agreed within 0.05 eV on a centre and 1 point on a share nine times in ten, but another choice of orbitals often changes a share by 10 to 60% of itself, and typically moves a centre by 0.1 eV, or by 0.3 for an early metal's d and 0.7 for a metal's p."}, "notes": ["Our DFT code projects the states on free atoms' orbitals, made orthogonal by Löwdin's method, and our own script averages over energy, so counts and shares are approximate.", "A shell's centre is the mean energy of the middle 80% of its filled states, over all its element's atoms, and its marks are the means around their 10% and 90% points. Its count includes its share of the bonds, so a formally empty shell has one too.", "What a shell has below the lowest energy that is counted, as in the 2s bands of N, O and F, is left out, so its count can be short.", "Energies are from the valence-band top, and states are counted down to −12 eV, or −17 for Hg 5d. A shell may have gaps between its marks, so its centre is a mean and needn't be a level. Weight in a distant band can pull a mark far out, and the centre too.", "The shares of the highest filled and the lowest empty state are means over any states that are degenerate with them. Those within 0.3 eV can differ, since a flatter band nearby can outweigh that state.", "These states are calculated without spin–orbit coupling, which would split Hg 5d.", "The remaining notes are on the crystal's structure and ground state.", "The gap of a halide in r²SCAN is typically 25 to 35% too narrow, by our tests.", "With spin–orbit coupling a gap in r²SCAN is usually too narrow, so it needn't be nearer the real one than the gap without."], "caution": "Some of these results are doubtful; see the notes after them.", "structure": {"origin_choice": 2, "cell": {"a": 10.309}, "sites": [["Mg", "16c", 0, 0, 0], ["Hg", "16d", 0.5, 0.5, 0.5], ["O", "8b", 0.375, 0.375, 0.375], ["F", "48f", 0.3207, 0.125, 0.125]], "relaxed_in": "r²SCAN", "starting_structure": "a guess, made by putting other elements into another crystal's structure, and relaxing or resizing it with learned potentials"}, "values": {"filled_shells": {"Hg 5d": {"electrons_per_atom": 9.9, "centre_eV": -4.09, "lower_mark_eV": -5.2, "upper_mark_eV": -1.8}, "O 2p": {"electrons_per_atom": 5.1, "centre_eV": -2.21, "lower_mark_eV": -5.6, "upper_mark_eV": -0.1}, "F 2p": {"electrons_per_atom": 5.8, "centre_eV": -2.69, "lower_mark_eV": -4.5, "upper_mark_eV": -1.4}}, "shares_within_0.3_eV_of_the_valence_band_top_percent": {"O 2p": 36, "F 2p": 26, "Hg 5d": 26, "the rest": 11}, "shares_within_0.3_eV_of_the_conduction_band_bottom_percent": {"F 2p": 10, "O 2p": 2, "Hg 5d": 1, "the rest": 87}, "shares_of_the_highest_filled_state_percent": {"O 2p": 36, "F 2p": 27, "Hg 5d": 26, "the rest": 11}, "shares_of_the_lowest_empty_state_percent": {"F 2p": 8, "Hg 5d": 1, "the rest": 91}}, "ground_state": {"method": "r²SCAN", "program": "our DFT code", "energy_above_hull_meV_per_atom": 0, "magnetic_order": "none"}, "notes_on_the_results": {"notes": ["The rest of the states lies in shells that aren't named, such as most elements' outer s, or in no orbital, as between the atoms. At the conduction-band bottom it is so large that the named shells are a poor description. Most metals' empty p shells aren't projected on, so their neighbours' counts and shares take in part of that weight."]}, "run_times": {"this_property": ["Our DFT code, r²SCAN single point with density of states (22 atoms, 5×5×5 k-mesh, 10×10×10 k-mesh for the density of states): 22 s on 16 vCPUs (Intel Xeon)."]}}